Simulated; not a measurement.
{"title": "Diffusion of Sn through hexagonal MoC, as an interstitial", "series": ["Guests in hexagonal MoC, between the sites", "Sn in conducting carbides, between the sites"], "method": "Plane-wave PAW DFT in our DFT code, in a neutral periodic cell of the ideal crystal, of fixed size, at 0 K, with no zero-point energy or spin–orbit coupling. The learned potential PET-OMat-S 1.0 proposed starting structures, and gives none of the values. r²SCAN relaxed them with quicker settings: a 2×2×2 k-mesh, a smearing of 0.2 eV, coarser grids, larger cores for a host's late metals, and plane waves that fade out around 390 eV. r²SCAN's energies are single points at those structures, on a 6×6×6 mesh (interpolated from a coarser one) with that cutoff at 450 eV and a search for lower electronic and magnetic states, and are extrapolated from a smearing of 0.1 eV to none. PBEsol, RPBE and optB86b-vdW gave single points on the coarse mesh, with spin only where r²SCAN has moments and with those structures stretched to each one's own lattice, and take r²SCAN's correction for the mesh.", "search": "The potential found 17 forms and tried 144 paths between them. r²SCAN then made 24 relaxations, screened the saddles that could matter by single points, and made 14 climbing-image elastic bands, from bent starts. No saddle's vibrations were calculated. The search lets the guest push out a host atom that stays near, but adds no other defect to the ideal crystal. This is diffusion through the perfect lattice, while in a real film grain boundaries are often much faster.", "definitions": "The migration barrier is the highest saddle of the lowest path found on which the guest can travel without end, over the defect's lowest form. The highest saddle over the guest's own element is the solution energy plus the barrier. The guest comes from white (β) Sn. The host's formation energy takes its carbon from diamond. A relaxation volume is by how much the defect would swell the crystal at a fixed shape (which the bulk modulus also assumes), and directions are on the conventional cell's three axes.", "known_errors": "Interstitials' barriers in compounds haven't been checked against measurements. In tests, a final mesh 1.6 times as dense moved 9 barriers by 0.01 eV on average (0.4% of their size, and 0.03 eV at most), and 21 vacancies' formation energies by 0.03 eV on average (1.4% of their size, and 0.13 eV at most). Cells of twice the size moved 14 barriers by 0.09 eV on average (3.0% of their size, and 0.39 eV at most), and 12 vacancies' formation energies by 0.07 eV on average (2.3% of their size, and 0.29 eV at most). VASP in our DFT code's place moved 7 barriers by 0.01 eV on average (0.3% of their size, and 0.02 eV at most), and 4 vacancies' formation energies by 0.01 eV on average (0.3% of their size, and 0.02 eV at most). The search can miss a lower path or form. Of 53 routes that a test searched again, twice as hard and with other potentials, 4 ended with a saddle or a resting form over 0.1 eV lower, and 2 with one that much higher, by up to 23% of the barrier. ", "host": {"name": "hexagonal MoC", "structure": "WC type", "space_group": "P-6m2 (187)", "r²SCAN lattice constants, Å": [2.912, 2.912, 2.817], "r²SCAN bulk modulus, GPa": 365, "supercell": "128 sites, at least 11.27 Å from their images", "formation energy, eV per atom": {"r²SCAN": -0.21, "PBEsol": -0.23, "RPBE": -0.18, "optB86b-vdW": -0.23}, "r²SCAN mean Bader charges, e": {"Mo": 1.34, "C": -1.34}, "r²SCAN chemical potentials, in eV from the pure elements'": {"Mo-rich": {"Mo": 0.0, "C": -0.43}, "C-rich": {"Mo": -0.43, "C": 0.0}}}, "values": {"migration barrier, eV": {"r²SCAN": 2.93, "PBEsol": 3.35, "RPBE": 3.0, "optB86b-vdW": 3.09}, "solution energy, eV": {"r²SCAN": 11.64, "PBEsol": 11.17, "RPBE": 11.28, "optB86b-vdW": 11.3}, "highest saddle over the guest's own element, eV": {"r²SCAN": 14.56, "PBEsol": 14.52, "RPBE": 14.28, "optB86b-vdW": 14.38}, "directions": "That barrier is for travel within the (0 0 1) plane or any equivalent.", "migration barrier in all three dimensions (an upper bound), eV": {"r²SCAN": 4.14, "PBEsol": 4.81, "RPBE": 4.16, "optB86b-vdW": 4.44}, "agreement": "r²SCAN, PBEsol, RPBE and optB86b-vdW put the migration barrier from 2.93 to 3.35 eV, a spread of 14% of r²SCAN's value."}, "rates": {"about": "Each is log₁₀ of a rate in s⁻¹, as ν exp(−E/kT) with that functional's energy. ν is 6.3 THz, the frequency in a sine-shaped well of the limiting hop's r²SCAN height, length and mass. That leaves out the entropy and the number of equivalent hops, which can add two or more decades, and an error of 0.1 eV is 0.75 decades at 400 °C.", "one interstitial's passages over the highest saddle": {"100 °C": {"r²SCAN": -26.8, "PBEsol": -32.5, "RPBE": -27.7, "optB86b-vdW": -28.9}, "400 °C": {"r²SCAN": -9.1, "PBEsol": -12.3, "RPBE": -9.7, "optB86b-vdW": -10.3}, "800 °C": {"r²SCAN": -1.0, "PBEsol": -3.0, "RPBE": -1.3, "optB86b-vdW": -1.7}}}, "the lowest form, in r²SCAN": {"form": "The guest is on a site of C, 0.01 Å from its centre. An atom of C (3.4 Å from the guest) lies off the sites, 1.6 Å from an atom of C.", "guest's nearest atoms' distances, Å": {"Mo": [2.42, 2.42, 2.42, 2.42, 2.43, 2.43], "C": [2.86, 2.86, 2.94, 2.94, 2.94, 2.95, 2.95, 2.95]}, "guest's Bader charge, e": 0.11, "guest's Bader volume, Å³": 14.1, "guest's moment, μB": 0.0, "relaxation volume, Å³": 23.1, "atoms around the guest (x y z from it, Å)": "Mo 0.00 -1.88 1.53; Mo 0.00 -1.88 -1.53; Mo 1.62 0.94 1.53; Mo 1.62 0.94 -1.53; Mo -1.57 0.91 1.61; Mo -1.57 0.91 -1.61; C 0.01 0.00 -2.86; C 0.01 0.00 2.86; C -2.94 0.09 0.00; C -1.55 2.50 0.00; C 2.94 0.03 0.00; C 1.45 -2.56 0.00; C -1.46 -2.56 0.00; C 1.48 2.55 0.00; C -2.94 1.70 0.00"}, "the highest saddle, in r²SCAN": {"on a hop in which": "an atom of C moves 1.77 Å and the guest moves 1.57 Å", "guest's nearest atoms' distances, Å": {"C": [2.0, 2.01, 2.02], "Mo": [2.39, 2.39, 2.43, 2.43, 2.46, 2.46]}, "guest's Bader charge, e": 0.6, "guest's Bader volume, Å³": 11.4, "guest's moment, μB": 0.0, "relaxation volume, Å³": 26.8, "atoms around the guest (x y z from it, Å)": "C 0.17 -1.99 0.00; C -1.45 1.39 0.00; C 1.80 0.93 0.00; Mo -1.50 -1.01 1.56; Mo -1.50 -1.01 -1.56; Mo 0.13 1.89 -1.52; Mo 0.13 1.89 1.52; Mo 1.70 -0.95 -1.50; Mo 1.70 -0.95 1.50; C -1.37 0.84 -2.84; C -1.37 0.84 2.84; C -2.84 -1.73 0.00; C 0.11 -1.74 -2.85; C 0.11 -1.74 2.85; C 1.59 0.84 -2.84; C 1.59 0.84 2.84; C 0.13 3.46 0.00"}, "path": {"about": "Energies here are r²SCAN's with the quicker settings, over form A, which is the lowest with the final ones. These hops can be repeated without end, and each round advances the guest by 2.91 Å along [1 1 0] on average.", "forms": {"A": {"energy, eV": 0.0, "form": "The guest is on a site of C, 0.01 Å from its centre. An atom of C (3.4 Å from the guest) lies off the sites, 1.6 Å from an atom of C."}, "B": {"energy, eV": 0.23, "form": "The guest is on a site of C, 0.23 Å from its centre. An atom of C (2.1 Å from the guest) lies off the sites, 1.56 Å from an atom of C."}, "C": {"energy, eV": 2.86, "form": "The guest lies off the sites, 1.68 Å from the nearest."}}, "hops": [{"from": "B", "to": "C", "in which": "an atom of C moves 1.77 Å and the guest moves 1.57 Å", "top, eV": 2.9}, {"from": "C", "to": "B", "in which": "an atom of C moves 1.77 Å and the guest moves 1.57 Å", "top, eV": 2.9}]}, "run_times": ["r²SCAN relaxation of the perfect supercell, in our DFT code (128 atoms): 54 s on 16 vCPUs (AMD EPYC).", "r²SCAN single points at the full cutoff, on the fine mesh with a search for lower electronic states, and on the coarse mesh, in our DFT code (128 atoms): 450 s on 16 vCPUs (AMD EPYC).", "single points in PBEsol, RPBE, optB86b-vdW, in our DFT code (128 atoms): 96 s on 8 vCPUs (AMD EPYC).", "relaxations of a reference crystal or molecule in each functional, in our DFT code, 8 runs (1 to 8 atoms): 5 to 54 s each on 8 vCPUs (AMD EPYC).", "a search for forms and paths with the learned potential PET-OMat-S 1.0, which only proposes structures (129 atoms): 3,284 s on 8 vCPUs (AMD EPYC).", "a stretch of the search for the lowest path, which is many r²SCAN relaxations and elastic bands, in our DFT code (129 atoms): 550 s on one H100.", "r²SCAN single points at the full cutoff, on the fine mesh with a search for lower electronic states, and on the coarse mesh, in our DFT code, 3 runs (129 atoms): 29 to 31 s each on one H100.", "single points in PBEsol, RPBE, optB86b-vdW, in our DFT code (129 atoms): 18 s on one H100."]}